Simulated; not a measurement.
{"formula": "Mn3Ni12Ag", "space_group": "P4/mmm", "property": "orbital make-up of the electronic states", "method": {"name": "r²SCAN, with Löwdin's projections of the states", "program": "our DFT code", "known_error": "In our tests on 61 crystals, our DFT code and VASP agreed within 0.05 eV on a centre and 1 point on a share nine times in ten, but another choice of orbitals often changes a share by 10 to 60% of itself, and typically moves a centre by 0.1 eV, or by 0.3 for an early metal's d and 0.7 for a metal's p."}, "notes": ["Our DFT code projects the states on free atoms' orbitals, made orthogonal by Löwdin's method, and our own script averages over energy, so counts and shares are approximate.", "A shell's centre is the mean energy of the middle 80% of its filled states, over all its element's atoms, and its marks are the means around their 10% and 90% points. Its count includes its share of the bonds, so a formally empty shell has one too.", "Energies are from the Fermi level, and states are counted down to −12 eV. A shell may have gaps between its marks, so its centre is a mean and needn't be a level. Weight in a distant band can pull a mark far out, and the centre too.", "Densities of states are of both spins, and are converged to about 5%, except beside narrow peaks and in dips. Those at the Fermi level are averaged over about 0.1 eV, so beside a steep edge they take in its tail.", "The rest of the states lies in shells that aren't named, such as most elements' outer s, or in no orbital, as between the atoms. Most metals' empty p shells aren't projected on, so their neighbours' counts and shares take in part of that weight.", "The remaining notes are on the crystal's structure and ground state.", "r²SCAN can give a metal moments that are too large, or that the real one lacks, and can choose the wrong order."], "values": {"filled_shells": {"Mn 3d": {"electrons_per_atom": 5.7, "centre_eV": -2.53, "lower_mark_eV": -4.5, "upper_mark_eV": -0.7}, "Ni 3d": {"electrons_per_atom": 8.8, "centre_eV": -2.03, "lower_mark_eV": -3.9, "upper_mark_eV": -0.7}, "Ag 4d": {"electrons_per_atom": 9.8, "centre_eV": -5.5, "lower_mark_eV": -6.3, "upper_mark_eV": -2.8}}, "states_at_the_fermi_level_per_eV_per_atom": 0.6, "mean_states_per_eV_per_atom_in_ranges_from_the_fermi_level": {"−1.5 to 0 eV": 1.97, "−0.3 to 0 eV": 0.64, "0 to 0.3 eV": 0.59, "0 to 1.5 eV": 0.43}, "shares_at_the_fermi_level_percent": {"Ni 3d": 75, "Mn 3d": 6, "Ag 4d": 2, "the rest": 16}, "states_at_the_fermi_level_per_eV_per_atom_of_its_element": {"Mn 3d": 0.21, "Ni 3d": 0.61, "Ag 4d": 0.18}}, "structure": {"cell": {"a": 3.571, "c": 14.316}, "sites": [["Mn", "1a", 0, 0, 0], ["Mn", "2g", 0, 0, 0.2455], ["Ni", "1c", 0.5, 0.5, 0], ["Ni", "1d", 0.5, 0.5, 0.5], ["Ni", "2h", 0.5, 0.5, 0.2464], ["Ni", "4i", 0, 0.5, 0.1229], ["Ni", "4i", 0, 0.5, 0.3684], ["Ag", "1b", 0, 0, 0.5]], "relaxed_in": "r²SCAN", "starting_structure": "a guess, made by putting other elements into a known structure and scaling its cell"}, "ground_state": {"method": "r²SCAN", "program": "our DFT code", "energy_above_hull_meV_per_atom": 72, "magnetic_order": "ferromagnetic"}, "notes_on_the_results": {"notes": ["Within 1.5 eV of the Fermi level the density of states, per eV and atom and averaged over about 0.1 eV, is highest (2.83) at −1.05 eV. Within 1.5 eV of the Fermi level it is lowest (0.16) at +1.05 eV."]}, "run_times": {"this_property": ["Our DFT code, r²SCAN single point with density of states (16 atoms, 300 k-points, 1,620-point k-mesh for the density of states, spin-polarised): 42 s on 16 vCPUs (AMD EPYC)."]}}